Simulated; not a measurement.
{"formula": "La2PdAl7", "space_group": "I4_1md", "property": "Bader charges", "method": {"name": "r²SCAN, with Bader's analysis of the density", "program": "our DFT code", "known_error": "In our tests on over 100 crystals, our DFT code's and VASP's mean charges of an element differed by 0.01 e in the median, and by about 0.3 e at most, in perchlorates, where our DFT code's match a calculation with all the electrons."}, "notes": ["Sites are numbered by element in the order of the structure's list, and are given only where an element's atoms differ by 0.05 e or more.", "A Bader charge is not an oxidation state: in a salt it's usually smaller, and in an alloy it also counts how the atoms share the space.", "Our own script averages the atoms' charges, and gives any maximum of the density on a bond between two like atoms of a non-metal or metalloid to those atoms.", "Electrons between the atoms, as in an electride, count as an atom's unless the density has a maximum there."], "caution": "The crystal's structure or ground state is in some doubt; see the notes after the results.", "values": {"mean_charges_e": {"La": 1.38, "Pd": -2.92, "Al": 0.02}, "charges_of_unlike_sites_e": {"Al1": -0.77, "Al2": -0.75, "Al3": -0.02, "Al4": 0.43}, "mean_basin_volumes_Å3": {"La": 23.3, "Pd": 32.0, "Al": 18.4}}, "structure": {"cell": {"a": 6.162, "c": 21.834}, "sites": [["La", "4a", 0, 0, 0], ["La", "4a", 0, 0, 0.4999], ["Pd", "4a", 0, 0, 0.6815], ["Al", "4a", 0, 0, 0.1874], ["Al", "4a", 0, 0, 0.305], ["Al", "4a", 0, 0, 0.7942], ["Al", "16c", 0.2374, 0.2485, 0.8725]], "relaxed_in": "r²SCAN", "starting_structure": "a guess, made by putting other elements into another crystal's structure, and relaxing or resizing it with learned potentials"}, "ground_state": {"method": "r²SCAN", "program": "our DFT code", "energy_above_hull_meV_per_atom": 0, "magnetic_order": "none"}, "notes_on_the_results": {"notes": ["The remaining notes are on the crystal's structure and ground state.", "Learned potentials relaxed some other structures of this formula and put them higher, and DFT didn't calculate them, so one may still be lower."]}, "run_times": {"this_property": ["Our DFT code, r²SCAN single point with Bader charges (20 atoms, 243 k-points): 19 s on 16 vCPUs (AMD EPYC)."]}}